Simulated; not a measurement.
{"property": "local vibrational modes of a defect", "host": "bixbyite Sc₂O₃", "formula": "Sc2O3", "defect": "a vacancy of Sc paired with an interstitial H", "symbol": "v_Sc–H_i", "charge": "-2", "space_group_of_the_host": "Ia-3", "series": ["Local modes of an interstitial H paired with another defect, in bixbyite Sc₂O₃", "Local modes of v_Sc–H_i in bixbyite Sc₂O₃, by charge", "Local modes of v_Sc–H_i(-2) across hosts"], "method": "Every value is calculated by DFT, and not measured, in the plane-wave PAW program VASP 6.6.1, and is in the meta-GGA r²SCAN unless it's under another method's name. The cell has 80 sites, on the lattice of r²SCAN in our DFT code, with one mean-value k-point, a cutoff of 500 eV and the PAW files H_GW, O_GW_new and Sc_sv_GW. Its charge has a uniform background, and its forces no correction for that. Each run began with a rough one in PBEsol, from neutral atoms, whose mismatch in charge can set off a BRMIX warning there. The form and spin that it starts from were the lowest at this charge in HSE06, in a search of many sites, shapes and spins in our DFT code, on an earlier build, in which this charge is stable for some Fermi levels. That leaves out states whose carrier spreads into the host's bands. Such a search misses a lower form in about 4% of cases. r²SCAN relaxed that start, and moved the light atom (H#1) by ±0.02 Å along three axes. The other force constants began as the perfect supercell's in r²SCAN, with guessed springs for new bonds. Those that a local mode needs were then calculated, by further moves along it, until at least 95% of it lay along calculated moves. That analysis is by our own code. To compare methods, the screened hybrid HSE06 and the GGAs PBEsol and RPBE were each set to relax the defect in that cell, and to move it there along the highest of those modes, up to three (only the highest of a degenerate set), allowing for a small change in their shape. All keep that one lattice. Each method's own would change its values. A stretch's anharmonic levels solve Schrödinger's equation on r²SCAN's curve along that mode alone. That leaves out its coupling to bends, rotation and the neighbours' own motion, which matters most for H between two atoms or in a strong hydrogen bond. There is no dispersion term, spin–orbit coupling, temperature or zero-point expansion of the lattice.", "lab_check": "For modes of H, r²SCAN passed a check against 43 measured lines, mostly stretches, in Si, Ge, III–V and II–VI compounds and oxides. Taking the anharmonic fundamental where one is given, it was 3.3% off on average and 12% at worst, and its changes between defects in one host were 15% off, with the right sign in all 61 that were over 3%. Ten of those stretches have only a harmonic value, which was 5% too high on average. With the same anharmonic shifts, HSE06 was about 4% off (mostly too high), PBEsol 6% (mostly too low) and RPBE 3%. Over both H and heavier atoms, 45 isotope shifts were 4.6% off. Most of the measured lines were read in abstracts, reviews and tables, and no mode in a gap of the host's bands was among them.", "known_error": "In 95 defects in oxides, nitrides and other crystals with wide gaps, a cell of about twice this size changed local modes by 0.5% on average and 2.6% at most, but for one that relaxed otherwise. A 2×2×2 k-mesh changed those of about 120 defects by 0.2% on average and 3% at most. Harder PAW files at 950 eV changed 115 defects' modes by 0.5% on average and 7% at most. Moving every atom changed three defects' by at most 0.2%. A mode near a band's edge can count as local in one cell and not in another, and one can be missed if it's weakly localised, above all in a gap, or if it lies mostly on a displaced neighbour. Under 1,000 cm⁻¹ HSE06's values, which come from its forces, are now and then rough. ", "definitions": "A local mode here lies outside the perfect crystal's phonon bands (over 1% above their top, or in a gap and 2.5% clear of them), and has at least 30% of its kinetic energy on the light atoms and their neighbours. The defect's other atoms may have modes of their own, which are given apart, and only where they were calculated and lie over 2% above the bands. The point group is that of the atoms within about 3 Å of the defect, to 0.05 Å. Modes that it makes degenerate are given as one, at their mean, since the cell's shape and its k-points can split them, and can lower the point group too. Wavenumbers are harmonic unless they're called anharmonic, and are for each element's commonest isotope. Whether a mode shows in infrared absorption or Raman scattering isn't calculated. A light atom's force constants and own wavenumbers are with every other atom held, along its three principal axes, and aren't lines of a spectrum. Its quartiles are those of the wavenumbers among which its kinetic energy along that axis is shared once all atoms move. Inside the host's bands these are rough, since they rest mostly on the perfect crystal's force constants, and are no sharp lines. A small v is a vacancy.", "structure_in_r²SCAN": {"shape": "One H lies between the sites, with 1 O at 0.98 Å. A 6-fold site of Sc is empty, 1.27 Å from the H.", "point_group": "C1", "atoms_Å": {"H#1": "0.000 0.000 0.000", "O#2": "0.349 0.602 0.694", "O#3": "0.405 -1.257 -1.409"}, "largest_force_left_eV/Å": 0.005}, "electrons_in_r²SCAN": {"net_spin_μB": 0, "least_gap_within_one_spin_at_the_k_point_eV": 4.44, "energies_of_other_net_spins_above_it_unrelaxed_eV": {"2 μB": 4.62}}, "top_of_the_host's_phonon_bands_in_r²SCAN": "703 cm⁻¹, from the force constants of a perfect cell of 160 sites. Those lack the long-range field of the longest longitudinal optical waves, which may lie higher, or in a gap. Without that field a gap among the optical bands can also close, and a mode in it then isn't listed.", "local_modes": [{"r²SCAN_wavenumber_cm⁻¹": 3402, "degeneracy": 1, "lies": "384% above the host's phonon bands", "motion": "It mainly stretches O#2–H#1.", "shares_of_its_kinetic_energy": {"H#1": 0.94, "O#2": 0.06}, "moves_for_a_longest_of_1": {"H#1": "-0.39 -0.60 -0.70", "O#2": "0.02 0.04 0.04"}, "changes_of_bonds_with_those_moves": {"H#1–O#2": 1.06}, "direction_of_H#1's_move": "13° from a ⟨111⟩ direction", "isotopes_in_r²SCAN": [{"change": "D in place of H at H#1", "wavenumber_cm⁻¹": 2479, "shift_cm⁻¹": -923.3, "ratio_of_H's_to_D's": 1.372}, {"change": "¹⁸O in place of ¹⁶O at O#2", "wavenumber_cm⁻¹": 3391, "shift_cm⁻¹": -11.3}], "anharmonic_in_r²SCAN": {"fundamental_cm⁻¹": "not given, as the stretch pulls on the neighbours too hard for one coordinate to describe it, which makes its harmonic value rough too", "change_in_O#2–H#1_in_Å_and_energy_in_eV": ["-0.260 2.886", "-0.130 0.483", "0.000 0.000", "0.130 0.247", "0.260 0.718", "0.390 1.176", "0.520 1.527"]}, "by_method_cm⁻¹": {"r²SCAN": 3402, "HSE06": 3485, "PBEsol": 3145, "RPBE": 3239}, "methods'_range_as_%_of_their_mean": 10.3}, {"r²SCAN_wavenumber_cm⁻¹": 923, "degeneracy": 1, "lies": "31% above the host's phonon bands", "motion": "H#1 moves across its bond to O#2: a bend, or wag.", "shares_of_its_kinetic_energy": {"H#1": 0.94, "O#2": 0.03}, "moves_for_a_longest_of_1": {"H#1": "0.04 0.74 -0.67"}, "direction_of_H#1's_move": "4° from a ⟨110⟩ direction", "isotopes_in_r²SCAN": [{"change": "D in place of H at H#1", "no_value": "It then mixes with other modes, or no longer counts as local."}, {"change": "¹⁸O in place of ¹⁶O at O#2", "wavenumber_cm⁻¹": 921, "shift_cm⁻¹": -1.7}], "by_method_cm⁻¹": {"r²SCAN": 923, "HSE06": 949, "PBEsol": 947, "RPBE": 944}, "methods'_range_as_%_of_their_mean": 2.9}, {"r²SCAN_wavenumber_cm⁻¹": 755, "degeneracy": 1, "lies": "7% above the host's phonon bands", "motion": "H#1 moves across its bond to O#2: a bend, or wag.", "shares_of_its_kinetic_energy": {"H#1": 0.66, "O#2": 0.08, "O#3": 0.03}, "moves_for_a_longest_of_1": {"H#1": "0.93 -0.28 -0.24", "O#2": "-0.07 0.04 0.04", "O#3": "-0.01 -0.03 -0.04"}, "direction_of_H#1's_move": "22° from a ⟨100⟩ direction", "isotopes_in_r²SCAN": [{"change": "D in place of H at H#1", "no_value": "It then mixes with other modes, or no longer counts as local."}, {"change": "¹⁸O in place of ¹⁶O at O#2", "wavenumber_cm⁻¹": 752, "shift_cm⁻¹": -3.2}], "by_method_cm⁻¹": {"r²SCAN": 755, "HSE06": 787, "PBEsol": 781, "RPBE": 770}, "methods'_range_as_%_of_their_mean": 4.1}], "light_atoms_in_r²SCAN": [{"atom": "H#1", "neighbours_Å": {"O#2": 0.983}, "nearest_N_O_or_F_that_it_faces": "O#3, at 1.93 Å from it and 2.81 Å from O#2, with an angle of 147° at the H", "principal_axes": [{"axis": "-0.39 -0.60 -0.69", "force_constant_eV/Å²": 40.4, "own_wavenumber_cm⁻¹": 3300, "quartiles_cm⁻¹": [3400, 3400, 3400]}, {"axis": "-0.03 -0.75 0.66", "force_constant_eV/Å²": 3.02, "own_wavenumber_cm⁻¹": 903, "quartiles_cm⁻¹": [920, 920, 920]}, {"axis": "-0.92 0.28 0.28", "force_constant_eV/Å²": 1.75, "own_wavenumber_cm⁻¹": 687, "quartiles_cm⁻¹": [660, 760, 760]}], "harmonic_zero_point_energy_saved_by_D_meV": 86}], "bonds_by_method_Å": {"H#1–O#2": {"r²SCAN": 0.983, "HSE06": 0.979, "PBEsol": 1.003, "RPBE": 0.993}, "H#1···O#3": {"r²SCAN": 1.931, "HSE06": 1.947, "PBEsol": 1.859, "RPBE": 1.837}}, "host_crystal": {"primitive_cell_Å": ["4.9169 4.9169 4.9169", "4.9169 -4.9169 -4.9169", "-4.9169 4.9169 -4.9169"], "supercell_matrices": {"80 sites": [[1, 0, 1], [0, 1, 1], [-1, -1, 0]]}}, "run_times": ["r²SCAN relaxation, force constants and local modes, in VASP, in the small cell (80 atoms): 3,922 s on 16 vCPUs (AMD EPYC).", "HSE06 relaxation and displacements, in VASP, in the small cell (80 atoms): 6,292 s on 32 vCPUs (AMD EPYC).", "PBEsol relaxation and displacements, in VASP, in the small cell (80 atoms): 1,303 s on 16 vCPUs (Intel Xeon).", "RPBE relaxation and displacements, in VASP, in the small cell (80 atoms): 946 s on 16 vCPUs (Intel Xeon).", "r²SCAN single point at another spin, in VASP, in the small cell (80 atoms): 254 s on 16 vCPUs (AMD EPYC)."]}